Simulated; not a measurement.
{"formula": "Y5GaBi2", "space_group": "Pnma", "property": "Bader charges", "method": {"name": "r²SCAN+rVV10, with Bader's analysis of the density", "program": "our DFT code", "known_error": "In our tests on over 100 crystals, our DFT code's and VASP's mean charges of an element differed by 0.01 e in the median, and by about 0.3 e at most, in perchlorates, where our DFT code's match a calculation with all the electrons."}, "notes": ["Sites are numbered by element in the order of the structure's list, and are given only where an element's atoms differ by 0.05 e or more.", "A Bader charge is not an oxidation state: in a salt it's usually smaller, and in an alloy it also counts how the atoms share the space.", "Our own script averages the atoms' charges, and gives any maximum of the density on a bond between two like atoms of a non-metal or metalloid to those atoms.", "Electrons between the atoms, as in an electride, count as an atom's unless the density has a maximum there.", "The values leave out spin–orbit coupling."], "caution": "The crystal's structure or ground state is in some doubt; see the notes after the results.", "values": {"mean_charges_e": {"Y": 1.29, "Ga": -2.49, "Bi": -1.98}, "charges_of_unlike_sites_e": {"Y1": 1.01, "Y2": 1.48, "Y3": 1.38, "Y4": 1.29}, "mean_basin_volumes_Å3": {"Y": 20.3, "Ga": 37.6, "Bi": 43.4}}, "structure": {"cell": {"a": 12.06, "b": 9.227, "c": 8.114}, "sites": [["Y", "4c", 0.0002, 0.25, 0.0372], ["Y", "4c", 0.2153, 0.25, 0.3315], ["Y", "4c", 0.2982, 0.25, 0.8596], ["Y", "8d", 0.0658, 0.0508, 0.6802], ["Ga", "4c", 0.479, 0.25, 0.094], ["Bi", "8d", 0.1732, 0.5082, 0.0658]], "relaxed_in": "r²SCAN+rVV10", "starting_structure": "a guess, made by putting other elements into another crystal's structure, and relaxing or resizing it with learned potentials"}, "ground_state": {"method": "r²SCAN+rVV10", "program": "our DFT code", "energy_above_hull_meV_per_atom": 0, "magnetic_order": "ferromagnetic", "kind_of_order_is_decided_in_this_method": false}, "notes_on_the_results": {"notes": ["The remaining notes are on the crystal's structure and ground state.", "DFT often gives a metal weak moments that the real one lacks, so this one's may not be real."]}, "run_times": {"this_property": ["Our DFT code, r²SCAN+rVV10 single point with Bader charges (32 atoms, 96 k-points, spin-polarised): 5.1 min on 16 vCPUs (Intel Xeon)."]}}